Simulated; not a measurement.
{"formula": "NaBi3O2(AsO4)2", "space_group": "P1", "property": "band gap", "method": {"name": "HSE06, without phonons or spin–orbit coupling, but for the values that name the coupling", "program": "dft", "known_error": "In our tests on 56 compounds of Tl, Pb or Bi, HSE06 without spin–orbit coupling missed the measured gap by 0.5 eV on average, and was usually too wide."}, "notes": ["The change that spin–orbit coupling makes to the gap is from HSE06 made self-consistent with it.", "In our tests on 16 gaps under 4 eV, HSE06 with the coupling was 0.2 eV narrower than measured on average, and it can be 1 eV narrower in an ionic crystal.", "Coordinates of k are in the reciprocal axes of the conventional cell."], "structure": {"cell": {"a": 5.463, "b": 7.152, "c": 7.142, "alpha": 66.12, "beta": 85.12, "gamma": 68.15}, "sites": [["Na", "1a", 0, 0, 0], ["Bi", "1a", 0.0735, 0.0465, 0.4682], ["Bi", "1a", 0.4403, 0.3043, 0.6121], ["Bi", "1a", 0.6258, 0.7256, 0.866], ["As", "1a", 0.3304, 0.3583, 0.0684], ["As", "1a", 0.7231, 0.6893, 0.3737], ["O", "1a", -0.0197, 0.7523, 0.3992], ["O", "1a", 0.0624, 0.3109, 0.0358], ["O", "1a", 0.2598, 0.6319, -0.0045], ["O", "1a", 0.2831, 0.0317, 0.7285], ["O", "1a", 0.4432, 0.2146, 0.3204], ["O", "1a", 0.4893, 0.736, 0.542], ["O", "1a", 0.5732, 0.2816, 0.919], ["O", "1a", 0.5763, 0.8292, 0.1332], ["O", "1a", 0.7835, 1.0086, 0.6985], ["O", "1a", 0.8162, 0.4111, 0.4468]], "relaxed_in": "r²SCAN", "starting_structure": "a guess, made by putting other elements into another crystal's structure, and relaxing or resizing it with learned potentials"}, "values": {"band_gap_eV": 4.04, "gap_type": "direct", "valence_top_at": "zone-boundary point k = (0, 0.5, 0.5)", "conduction_bottom_at": "zone-boundary point k = (0, 0.5, 0.5)", "least_direct_gap_eV": 4.04, "band_gap_with_spin_orbit_eV": 3.61, "gap_type_with_spin_orbit": "indirect, but nearly direct", "least_direct_gap_with_spin_orbit_eV": 3.62}, "ground_state": {"method": "r²SCAN", "program": "dft", "energy_above_hull_meV_per_atom": 0, "band_gap_eV": 3.23, "band_gap_with_spin_orbit_eV": 2.85, "magnetic_order": "none"}, "run_times": {"this_property": ["HSE06 single point with band energies, 2 runs (16 atoms): 12 s (18 k-points, bands at 3 k-points) and 29 s (36 k-points, bands at 6 k-points) on 16 vCPUs (AMD EPYC).", "HSE06+SOC single point with band energies (16 atoms, 18 k-points, bands at 3 k-points): 1.9 min on 16 vCPUs (AMD EPYC).", "Together these used 41 vCPU-minutes."]}}